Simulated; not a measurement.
{"material": "I-42d CuAlS₂(110) on Fm-3m CaTe(100)", "family": "junctions of semiconductors and insulators", "design": {"substrate": "CaTe", "film": "CuAlS2", "fit": 1}, "method": "One abrupt interface between two stoichiometric slabs in vacuum, at 0 K, with the film strained to the substrate. Indices are on the axes of each space group's standard setting. Each crystal was relaxed beforehand in r²SCAN+rVV10 in VASP. The learned potential PET-MAD ranked its faces and endings, and with D3 chose the arrangement, and but for magnetic metals and some other magnets set the film's thinning and inner displacements and each slab's far face, which DFT holds as they are. r²SCAN+rVV10 in our DFT code (PAW, 480 eV, dipole correction) relaxed up to 6 Å on each side of the interface, and the same atoms of each slab alone, for up to three pairs of endings. The values are those of the pair with the highest work of separation less the cost of its two cuts, which is the potential's less what the bare slabs gain in DFT. Band edges are those of the unstrained bulk crystals in HSE06, plus any spin–orbit shift from r²SCAN in VASP, lined up by the atoms' potentials in each slab's middle, and followed to the interface along any field there.", "check_against_measurements": {"summary": "The valence offsets were compared with published measurements on 103 pairs, whatever face was measured, and the conduction offsets on 40, many of them derived from measured gaps. They were 0.91 and 0.93 eV off (root mean square). Half of the valence offsets were within 0.38 eV, but 19 missed by over 1 eV, and the worst by 3.9 eV. Sorted afterwards, those with a face that is said to be made neutral by a partly filled plane, or with a warning of a field, did no better than predicting no change, and those with a gap of over 6 eV were about 1.2 eV off. The work and the dipole are unchecked. About a fifth of the library was added after this comparison: most of its magnets, ordered alloys and semimetals, every crystal of over 24 atoms, and those with Pr, Nd or a noble gas.", "properties": {"valence offset": {"bar": "missed, with a mean error in a change of 0.92 eV, against a bar of 0.35 and 1.76 for predicting no change", "least_change_taken_as_resolved": "0.95 eV"}, "conduction offset": {"bar": "missed, with a mean error in a change of 0.70 eV, against a bar of 0.35 and 1.42 for predicting no change", "least_change_taken_as_resolved": "0.95 eV"}}}, "known_limit": "Our DFT code often warns that a k-mesh, which is shifted off Γ, lacks the crystal's symmetry. For 107 bulk crystals with that warning, the HSE06 gaps were within 0.1 eV of VASP's. Its effect on the slabs is untested.", "warnings": ["Nothing tests how far the two crystals would react in time, or whether this interface could be grown. Other faces, endings or oxygen contents can give very different values."], "substrate": {"formula": "CaTe", "space_group": "Fm-3m", "lattice_lengths_A": [6.36, 6.36, 6.36], "face": "(100)", "cells_in_the_ending": 1, "outer_planes_before_relaxing": "CaTe, CaTe at 3.2 Å", "on_the_relaxed_bare_face": "each element's outermost atom lies at a depth of 0.0 Å for Te and 0.2 Å for Ca", "hse06_gap_eV": 2.02, "r2scan_rvv10_gap_without_spin_orbit_coupling_eV": 1.9, "spin_orbit_coupling_included": true, "bare_ionisation_energy_eV": 4.66, "bare_electron_affinity_eV": 2.64}, "film": {"formula": "CuAlS2", "space_group": "I-42d", "lattice_lengths_A": [5.277, 5.277, 10.446], "face": "(110)", "cells_in_the_ending": 1, "outer_planes_before_relaxing": "CuAlS₂, CuAlS₂ at 1.9 Å", "on_the_relaxed_bare_face": "each element's outermost atom lies at a depth of 0.0 Å for S, 0.8 Å for Cu and 0.9 Å for Al", "note": "The lattice lengths are the unstrained crystal's, and the bare levels the strained film's.", "hse06_gap_eV": 3.14, "r2scan_rvv10_gap_without_spin_orbit_coupling_eV": 2.24, "spin_orbit_coupling_included": true, "bare_ionisation_energy_eV": 6.42, "bare_electron_affinity_eV": 3.29}, "fit": "3 cells of CuAlS₂(110) on 6 of CaTe(100), with [1-11] along [001], in 121.3 Å² and 192 atoms; the film is strained by +4.8% and −1.0% in the plane and −1.4% along its normal", "values": {"valence_offset_eV": -0.65, "conduction_offset_eV": 0.46, "work_of_separation_J_per_m2": 0.48, "shortest_distance_across_A": 2.69, "interface_dipole_eV": 1.11, "alignment": "straddling (type I), with the lower conduction edge in CaTe and the higher valence edge in CaTe"}, "standard_errors": {}, "definitions": {"valence_offset_eV": "The film's valence edge less the substrate's.", "conduction_offset_eV": "The film's conduction edge less the substrate's.", "work_of_separation_J_per_m2": "The energy to part the interface into two relaxed slabs, with the film still strained.", "shortest_distance_across_A": "The shortest distance between an atom of the substrate and one of the film.", "interface_dipole_eV": "How far joining raises the film's levels against the substrate's, from where a common vacuum level puts them."}, "search": ["the learned potential PET-MAD, with D3's dispersion, relaxed 32 placings, and has a work of separation of 0.48 J/m² for this one", "CaTe ends, before relaxing and in one cell of its face, in CaTe, CaTe at 3.2 Å", "CuAlS₂ ends, before relaxing and in one cell of its face, in CuAlS₂, CuAlS₂ at 1.9 Å"], "other_endings": [], "bonding": "shortest distance across 2.69 Å (Cu–Te, the film's atom first); contacts within 1.17 times their covalent radii and 0.7 Å of both atoms' shortest: Cu–Te 0.8 per nm² at 2.69 Å, Al–Te 1.6 per nm² at 2.70–2.71 Å, S–Ca 3.3 per nm² at 2.74–3.00 Å, Cu–Ca 0.8 per nm² at 3.55 Å", "structure": {"cell_A": [[4.497, 4.497, 0.0], [-13.491, 13.491, 0.0], [0.0, 0.0, 50.4]], "symbols": "Ca Te Ca Te Ca Te Ca Te Ca Te Ca Te Ca Te Ca Te Ca Te Ca Te Ca Te Ca Te Ca Te Ca Te Ca Te Ca Te Ca Te Ca Te Ca Te Ca Te Ca Te Ca Te Ca Te Ca Te Ca Te Ca Te Ca Te Ca Te Ca Te Ca Te Ca Te Ca Te Ca Te Ca Te Ca Te Ca Te S Cu Al S S Cu Al S S Cu Al S S Cu Al S S Cu Al S S Cu Al S S Cu Al S S Cu Al S S Cu Al S S Cu Al S S Cu Al S S Cu Al S S Cu Al S S Cu Al S S Cu Al S S Cu Al S S Cu Al S S Cu Al S S Cu Al S S Cu Al S S Cu Al S S Cu Al S S Cu Al S S Cu Al S S Cu Al S S Cu Al S S Cu Al S S Cu Al S S Cu Al S S Cu Al S", "substrate_atoms": 72, "positions_from_the_learned_potential_A": [[-6.74, 11.24, 7.51], [-8.99, 8.99, 7.35], [-8.99, 9.0, 10.55], [-6.74, 11.24, 10.61], [-6.75, 11.24, 13.76], [-8.99, 8.99, 13.76], [-8.99, 8.99, 16.94], [-6.75, 11.24, 16.94], [-6.74, 11.27, 20.23], [-8.98, 9.01, 20.21], [-8.98, 9.13, 23.45], [-6.73, 11.38, 23.45], [-11.24, 11.24, 7.51], [-8.99, 13.49, 7.35], [-8.99, 13.49, 10.55], [-11.24, 11.24, 10.61], [-11.24, 11.24, 13.76], [-8.99, 13.49, 13.76], [-8.99, 13.49, 16.94], [-11.24, 11.24, 16.94], [-11.16, 11.33, 20.09], [-8.89, 13.55, 20.15], [-8.78, 13.84, 23.37], [-11.04, 11.68, 23.48], [-2.24, 6.74, 7.51], [-4.49, 4.5, 7.35], [-4.49, 4.5, 10.55], [-2.25, 6.75, 10.61], [-2.25, 6.75, 13.76], [-4.5, 4.5, 13.76], [-4.5, 4.5, 16.94], [-2.25, 6.75, 16.94], [-2.35, 6.64, 20.14], [-0.15, 8.93, 20.13], [-0.21, 8.71, 23.42], [-2.48, 6.46, 23.23], [-6.74, 6.74, 7.51], [-4.49, 8.99, 7.35], [-4.49, 9.0, 10.55], [-6.74, 6.75, 10.61], [-6.75, 6.75, 13.76], [-4.5, 8.99, 13.76], [-4.5, 8.99, 16.94], [-6.75, 6.75, 16.94], [-2.34, 11.15, 20.12], [-4.61, 8.94, 20.18], [-4.68, 8.75, 23.36], [-2.52, 11.1, 23.68], [-11.24, 15.74, 7.51], [-13.49, 13.49, 7.35], [-13.48, 13.49, 10.55], [-11.24, 15.74, 10.61], [-11.24, 15.74, 13.76], [0.0, 0.0, 13.76], [0.0, 0.0, 16.94], [-11.24, 15.74, 16.94], [-11.16, 15.81, 20.02], [-13.38, 13.55, 20.08], [0.08, 0.33, 23.25], [-11.02, 15.94, 23.02], [-2.24, 2.25, 7.51], [0.0, 4.5, 7.35], [0.01, 4.5, 10.55], [-2.25, 2.25, 10.61], [-2.25, 2.25, 13.76], [0.0, 4.5, 13.76], [0.0, 4.5, 16.94], [-2.25, 2.25, 16.94], [2.2, 6.73, 20.05], [-0.04, 4.47, 20.02], [-0.04, 4.41, 23.1], [2.16, 6.68, 23.09], [-3.77, 6.07, 43.05], [-4.77, 12.52, 42.19], [-5.36, 7.22, 42.15], [-2.97, 11.2, 42.69], [-5.33, 9.09, 40.93], [-7.03, 11.03, 41.07], [-3.23, 9.9, 40.88], [-1.54, 8.33, 40.86], [-3.06, 11.27, 39.05], [-5.41, 7.65, 39.13], [-4.65, 12.93, 39.08], [-3.74, 6.03, 39.02], [-1.5, 8.25, 37.24], [-3.15, 9.9, 37.21], [-6.92, 10.66, 37.21], [-5.3, 9.02, 37.2], [-3.8, 6.02, 35.4], [-4.65, 12.89, 35.38], [-5.42, 7.66, 35.39], [-3.0, 11.25, 35.35], [-5.25, 9.0, 33.56], [-6.9, 10.65, 33.53], [-3.17, 9.91, 33.53], [-1.56, 8.27, 33.52], [-3.06, 11.27, 31.72], [-5.4, 7.65, 31.7], [-4.67, 12.91, 31.71], [-3.75, 6.01, 31.67], [-1.47, 8.34, 29.92], [-3.11, 9.99, 29.78], [-6.93, 10.68, 29.82], [-5.26, 9.1, 29.85], [-3.67, 6.24, 28.12], [-4.69, 12.9, 28.01], [-5.33, 7.82, 27.98], [-2.9, 11.39, 27.94], [-5.04, 9.16, 26.16], [-6.96, 10.59, 26.02], [-2.89, 10.01, 26.15], [-1.36, 8.42, 26.04], [3.72, 4.57, 43.05], [-1.77, 6.52, 42.19], [2.13, 5.72, 42.15], [0.03, 5.2, 42.69], [-2.33, 3.09, 40.93], [-4.03, 5.04, 41.07], [-0.23, 3.9, 40.88], [1.46, 2.34, 40.86], [-0.06, 5.27, 39.05], [2.09, 6.15, 39.13], [-1.65, 6.93, 39.08], [3.76, 4.53, 39.02], [1.5, 2.26, 37.24], [-0.16, 3.9, 37.21], [-3.92, 4.66, 37.21], [-2.31, 3.02, 37.2], [3.69, 4.52, 35.4], [-1.65, 6.9, 35.38], [2.07, 6.16, 35.39], [0.0, 5.26, 35.35], [-2.25, 3.01, 33.56], [-3.9, 4.65, 33.53], [-0.18, 3.91, 33.53], [1.44, 2.27, 33.52], [-0.06, 5.27, 31.72], [2.09, 6.15, 31.7], [-1.67, 6.91, 31.71], [3.75, 4.51, 31.67], [1.5, 2.23, 29.88], [-0.14, 3.87, 29.77], [-3.9, 4.73, 29.82], [-2.29, 3.06, 29.93], [3.66, 4.48, 28.05], [-1.59, 7.23, 27.94], [2.04, 6.14, 28.16], [-0.07, 5.45, 28.08], [-2.21, 3.03, 26.43], [-3.86, 4.46, 26.82], [-0.18, 3.45, 27.16], [1.23, 2.22, 26.11], [-6.77, 12.07, 43.05], [-12.26, 14.02, 42.19], [-8.36, 13.21, 42.15], [-10.47, 12.7, 42.69], [-8.33, 15.08, 40.93], [3.46, 3.54, 41.07], [-10.73, 11.4, 40.88], [-9.03, 9.83, 40.86], [-10.55, 12.77, 39.05], [-8.4, 13.64, 39.13], [-12.15, 14.43, 39.08], [-6.74, 12.03, 39.02], [-8.99, 9.75, 37.24], [-10.65, 11.4, 37.21], [-9.92, 16.65, 37.21], [-8.3, 15.02, 37.2], [-6.8, 12.02, 35.4], [-12.15, 14.39, 35.38], [-8.42, 13.66, 35.39], [-10.49, 12.75, 35.35], [-8.24, 15.0, 33.56], [-9.9, 16.64, 33.53], [-10.67, 11.41, 33.53], [-9.05, 9.77, 33.52], [-10.55, 12.77, 31.72], [-8.4, 13.64, 31.7], [-12.17, 14.41, 31.71], [-6.74, 12.0, 31.67], [-9.0, 9.74, 29.88], [-10.68, 11.36, 29.85], [-9.91, 16.62, 29.86], [-8.34, 14.94, 29.8], [-6.83, 11.97, 27.95], [-12.14, 14.38, 27.97], [-8.54, 13.49, 28.03], [-10.63, 12.6, 27.87], [-8.43, 14.8, 26.19], [-10.16, 16.17, 26.71], [-10.77, 11.1, 26.12], [-9.08, 9.67, 26.12]], "relaxed_positions_A": [[-6.74, 11.24, 7.51], [-8.99, 8.99, 7.35], [-8.99, 9.0, 10.55], [-6.74, 11.24, 10.61], [-6.75, 11.24, 13.76], [-8.99, 8.99, 13.76], [-8.99, 8.99, 16.94], [-6.75, 11.24, 16.94], [-6.74, 11.27, 20.21], [-8.98, 9.02, 20.21], [-8.98, 9.14, 23.45], [-6.72, 11.4, 23.45], [-11.24, 11.24, 7.51], [-8.99, 13.49, 7.35], [-8.99, 13.49, 10.55], [-11.24, 11.24, 10.61], [-11.24, 11.24, 13.76], [-8.99, 13.49, 13.76], [-8.99, 13.49, 16.94], [-11.24, 11.24, 16.94], [-11.16, 11.34, 20.08], [-8.88, 13.56, 20.16], [-8.78, 13.86, 23.37], [-11.03, 11.7, 23.5], [-2.24, 6.74, 7.51], [-4.49, 4.5, 7.35], [-4.49, 4.5, 10.55], [-2.25, 6.75, 10.61], [-2.25, 6.75, 13.76], [-4.5, 4.5, 13.76], [-4.5, 4.5, 16.94], [-2.25, 6.75, 16.94], [-2.36, 6.65, 20.13], [-0.16, 8.94, 20.13], [-0.22, 8.71, 23.39], [-2.49, 6.47, 23.23], [-6.74, 6.74, 7.51], [-4.49, 8.99, 7.35], [-4.49, 9.0, 10.55], [-6.74, 6.75, 10.61], [-6.75, 6.75, 13.76], [-4.5, 8.99, 13.76], [-4.5, 8.99, 16.94], [-6.75, 6.75, 16.94], [-2.34, 11.16, 20.11], [-4.61, 8.94, 20.19], [-4.68, 8.76, 23.36], [-2.52, 11.1, 23.69], [-11.24, 15.74, 7.51], [-13.49, 13.49, 7.35], [-13.48, 13.49, 10.55], [-11.24, 15.74, 10.61], [-11.24, 15.74, 13.76], [0.0, 0.0, 13.76], [0.0, 0.0, 16.94], [-11.24, 15.74, 16.94], [-11.16, 15.82, 20.02], [-13.38, 13.56, 20.08], [0.1, 0.35, 23.25], [-11.01, 15.98, 23.03], [-2.24, 2.25, 7.51], [0.0, 4.5, 7.35], [0.01, 4.5, 10.55], [-2.25, 2.25, 10.61], [-2.25, 2.25, 13.76], [0.0, 4.5, 13.76], [0.0, 4.5, 16.94], [-2.25, 2.25, 16.94], [2.2, 6.74, 20.04], [-0.03, 4.48, 20.01], [-0.04, 4.45, 23.08], [2.17, 6.7, 23.1], [-3.76, 6.06, 43.08], [-4.75, 12.51, 42.22], [-5.34, 7.21, 42.18], [-2.95, 11.19, 42.71], [-5.31, 9.08, 40.96], [-7.01, 11.03, 41.09], [-3.21, 9.89, 40.91], [-1.52, 8.33, 40.88], [-3.04, 11.26, 39.08], [-5.39, 7.64, 39.16], [-4.64, 12.92, 39.1], [-3.72, 6.03, 39.04], [-1.48, 8.25, 37.27], [-3.14, 9.89, 37.24], [-6.91, 10.65, 37.23], [-5.29, 9.01, 37.22], [-3.79, 6.02, 35.42], [-4.63, 12.89, 35.4], [-5.41, 7.66, 35.41], [-2.98, 11.25, 35.37], [-5.23, 9.0, 33.59], [-6.88, 10.64, 33.56], [-3.16, 9.9, 33.55], [-1.54, 8.26, 33.54], [-3.04, 11.26, 31.74], [-5.38, 7.64, 31.72], [-4.66, 12.9, 31.73], [-3.73, 6.0, 31.69], [-1.45, 8.32, 29.94], [-3.1, 9.99, 29.8], [-6.92, 10.67, 29.83], [-5.26, 9.09, 29.86], [-3.67, 6.23, 28.13], [-4.69, 12.9, 28.02], [-5.33, 7.82, 27.99], [-2.89, 11.38, 27.95], [-5.03, 9.15, 26.17], [-6.96, 10.59, 26.01], [-2.89, 10.01, 26.15], [-1.36, 8.41, 26.04], [3.74, 4.57, 43.08], [-1.75, 6.52, 42.22], [2.15, 5.71, 42.18], [0.04, 5.2, 42.71], [-2.32, 3.09, 40.96], [-4.02, 5.03, 41.09], [-0.22, 3.9, 40.91], [1.48, 2.33, 40.88], [-0.04, 5.27, 39.08], [2.11, 6.14, 39.16], [-1.64, 6.93, 39.1], [3.77, 4.53, 39.04], [1.52, 2.25, 37.27], [-0.14, 3.89, 37.24], [-3.91, 4.66, 37.23], [-2.29, 3.02, 37.22], [3.71, 4.52, 35.42], [-1.64, 6.89, 35.4], [2.09, 6.16, 35.41], [0.02, 5.25, 35.37], [-2.23, 3.0, 33.59], [-3.89, 4.64, 33.56], [-0.16, 3.91, 33.55], [1.46, 2.27, 33.54], [-0.04, 5.27, 31.74], [2.11, 6.14, 31.72], [-1.66, 6.91, 31.73], [3.76, 4.5, 31.69], [1.51, 2.22, 29.9], [-0.14, 3.89, 29.83], [-3.89, 4.73, 29.84], [-2.29, 3.05, 29.95], [3.65, 4.46, 28.06], [-1.57, 7.2, 27.93], [2.05, 6.13, 28.18], [-0.06, 5.41, 28.09], [-2.22, 3.0, 26.44], [-3.88, 4.45, 26.83], [-0.17, 3.43, 27.14], [1.24, 2.18, 26.1], [-6.75, 12.06, 43.08], [-12.24, 14.01, 42.22], [-8.34, 13.21, 42.18], [-10.45, 12.69, 42.71], [-8.31, 15.08, 40.96], [3.48, 3.53, 41.09], [-10.71, 11.39, 40.91], [-9.02, 9.83, 40.88], [-10.53, 12.76, 39.08], [-8.39, 13.64, 39.16], [-12.13, 14.42, 39.1], [-6.72, 12.02, 39.04], [-8.98, 9.75, 37.27], [-10.63, 11.39, 37.24], [-9.9, 16.65, 37.23], [-8.28, 15.01, 37.22], [-6.79, 12.01, 35.42], [-12.13, 14.39, 35.4], [-8.4, 13.65, 35.41], [-10.48, 12.74, 35.37], [-8.23, 14.99, 33.59], [-9.88, 16.64, 33.56], [-10.65, 11.4, 33.55], [-9.03, 9.76, 33.54], [-10.53, 12.76, 31.74], [-8.38, 13.64, 31.72], [-12.15, 14.4, 31.73], [-6.73, 12.0, 31.69], [-8.99, 9.73, 29.9], [-10.68, 11.36, 29.85], [-9.89, 16.61, 29.88], [-8.34, 14.93, 29.82], [-6.83, 11.96, 27.97], [-12.17, 14.37, 27.98], [-8.54, 13.49, 28.03], [-10.63, 12.61, 27.88], [-8.42, 14.79, 26.2], [-10.16, 16.17, 26.67], [-10.76, 11.1, 26.12], [-9.08, 9.66, 26.14]], "largest_force_eV_per_A": 0.033}, "run_times": ["structure search with the learned potential PET-MAD and D3 (192 atoms): 423 s on 16 vCPUs (AMD EPYC).", "r²SCAN+rVV10 potentials and edges of a bulk crystal in our DFT code, 2 runs (2 to 8 atoms): 4 to 6 s each on 16 vCPUs (AMD EPYC).", "HSE06 band edges of a bulk crystal in our DFT code, 2 runs (2 to 8 atoms): 4 to 15 s each on 16 vCPUs (AMD EPYC).", "r²SCAN+rVV10 relaxation of a slab in our DFT code, 3 runs (72 to 192 atoms): 91 to 1,124 s each on 16 vCPUs (Intel Xeon).", "r²SCAN+rVV10 single point of a slab in our DFT code, 3 runs (72 to 192 atoms): 96 to 991 s each on 16 vCPUs (Intel Xeon)."]}